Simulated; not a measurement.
{"reaction": "C6H5NH2 + cyclo[OSiH2OSiH2OSiH2OSiH2] → C6H5NHSiH2OSiH2OSiH2OSiH2OH", "site": "cyclo[OSiH2OSiH2OSiH2OSiH2] stands for a siloxane ring of four Si. The surface is silica.", "what": "Exchange, which opens the ring. It breaks H–N and Si–O, and makes H–O and Si–N.", "about": "In area-selective deposition, unwanted growth often starts at a few sites or flaws of the surface that should stay bare. This is one first reaction at such a site, of a precursor, a fragment of one, an inhibitor, a co-reactant or a by-product. The second reactant is a small molecule that stands for one site of a surface, and its other groups only cap the bonds that would go on into the solid. It's free in the gas, so it lacks the solid's stiffness, crowding and neighbouring sites, and a cap that bends round and binds can set a value or a trend. Each molecule is taken as a monomer, though some dimerise, as many of Al's do. The entropies and rates are those of two free molecules, so they don't give a chance of sticking to a surface. The reaction was listed by rule, so the same pair may react faster in another way, and its molecules may never have been made. A complex may be held by a cap, and needn't be the lowest. Formulas show which atoms were joined at the start, and no multiple bonds.", "method": {"program": "PySCF 2.15.1, in Gaussian basis sets with density fitting. Elements beyond Kr have scalar-relativistic core potentials, and lighter ones no relativity.", "search": "The learned potential OrbMol-v2 searched each molecule's shapes, conformers and spins. It sought the path from random guesses with the bonds half made, and by drawing the free molecules together, and followed each saddle down on both sides. Isomers of one complex are taken to interconvert freely.", "structures": "The lowest few forms of each molecule and the lowest path's saddles were relaxed in ωB97X-D3(BJ), in def2-TZVP with def2-SVP on C and H. So were that path's intermediates, and the reactants' complex and the deepest one where the potential binds them by over 34 kJ/mol, in one whole spin. That functional also gave the harmonic vibrations (by finite differences), the dipoles, the Mayer bond orders and the Hirshfeld charges, whose free atoms are spherical, spin-restricted Hartree–Fock ones.", "energies": "Single points on those structures in def2-TZVPD, with no counterpoise correction. ωB97M-V is the main method, and each molecule has the spin that is lowest in it. Open shells are unrestricted, and so is a singlet saddle, pair's complex or molecule with a partly filled d shell, where ωB97X-D3(BJ) finds that lower. Those states were tested for stability only in that functional, from which the others start. The d⁰ molecules of Cr, Ru and Os were tested too, unless a doubt says otherwise, but are taken as open shells only where all four functionals prefer that by 8 kJ/mol or more, since exact exchange favours it. Other singlet molecules are restricted and untested. r²SCAN has no exact exchange, and usually puts barriers too low. Spin–orbit coupling is left out, but for the levels of free O, OH and halogen atoms, which are from separate first-order PBE0 runs in our DFT code.", "thermal_terms": "Ideal gases at 1 bar, of rigid rotors with unscaled harmonic vibrations, each in one conformer. The entropy of modes under about 100 cm⁻¹ is damped by Grimme's formula. All the methods share these terms.", "rates": "Transition-state theory from the free reactants over each saddle, with Eckart's tunnelling. That is in series with their meeting, as hard spheres 5 Å across, and with the products' parting, by detailed balance with such a meeting (or for a single product, with its falling apart at kT/h). They're forward rates, in the limit of high pressure, with any complex in a steady state. An error of 10 kJ/mol changes one eightfold at 300 °C. The shared entropies' error can be tenfold too, and isn't in the spread."}, "known_errors": ["Against measurements on small molecules, ωB97M-V missed three of our five marks. Its reaction enthalpies are off by 7 kJ/mol on average (8%) in 27 cases with no transition metal, which passed, and by 20 (24%) in 14 with one, which missed. Its 16 rates of abstraction are off threefold on average, which passed. Its 12 other rates are off twentyfold, and their changes between like cases by 106%, which missed. The worst are its only two of transition metals: Ti(NMe2)4 with NH3 is ten million times too slow, for no known reason, and Fe(CO)4 with H2, which changes spin, 20,000 times too fast. Its 20 activation energies are off by 7 kJ/mol (42%), which missed. In that order CCSD(T), which lacks that Ti case, is off by 6%, 16%, elevenfold, eightfold and 21%. Four more cases have no calculated rate. Nearly all the rates are of silanes and germanes, and none is of Mo, W, Ru, Rh or Ir, nor of an exchange between centres, a silylation, an addition to an oxo or a transfer of O.", "In 47 random cases with a rate, most of them small, a separate search from other random starts gave one over ten times higher in 1 (2%), by 300,000 times, and over ten times lower in 2.", "DFT refines only the potential's lowest saddle for a stage, unless that fails. ", "No site's model was checked against a measurement on a surface. So a small difference between two sites may be chance."], "molecules": {"C6H5NH2": {"spin": "singlet", "reacting_bonds": ["H–N 1.01 Å, order 0.98"], "dipole_D": 1.51, "symmetry_number": 1}, "cyclo[OSiH2OSiH2OSiH2OSiH2]": {"spin": "singlet", "reacting_bonds": ["Si–O 1.63 Å, order 1.12"], "charges_e": ["Si +0.50"], "dipole_D": 0.0, "symmetry_number": 4}, "C6H5NHSiH2OSiH2OSiH2OSiH2OH": {"spin": "singlet", "reacting_bonds": ["H–O 0.97 Å, order 0.91", "Si–N 1.73 Å, order 1.09"], "charges_e": ["Si +0.45"], "dipole_D": 2.01, "symmetry_number": 1}}, "the_parted_bond_in_the_product": "H–N 3.91 Å, order 0.00", "reaction_enthalpy_at_298_K_kJ_mol": {"ωB97M-V": 18.8, "PW6B95-D3(BJ)": 17.3, "PBE0-D3(BJ)": 15.3, "r²SCAN-D4": 21.3, "range": "6.0 kJ/mol, 33% of their mean size", "signs": "agree"}, "of_which_zero_point_kJ_mol": 1.8, "reaction_entropy_at_298_K_J_mol_K": -171.4, "ωB97M-V_reaction_free_energy_at_1_bar_kJ_mol": {"100 °C": 83.6, "200 °C": 101.7, "300 °C": 119.7, "400 °C": 137.5}, "paths": [{"whole_spin": "singlet", "tries": 160, "path": "The lowest found. A lower one may exist.", "stages": [{"saddle_between": "the reactants' complex and the product, by descents on the potential, whose saddle is like this one", "imaginary_mode_cm-1": "201i", "enthalpy_over_the_free_reactants_at_298_K_kJ_mol": {"ωB97M-V": 118.5, "PW6B95-D3(BJ)": 122.0, "PBE0-D3(BJ)": 115.6, "r²SCAN-D4": 119.4, "range": "6.4 kJ/mol, 5% of their mean size", "signs": "agree"}, "of_which_zero_point_kJ_mol": 4.3, "entropy_at_298_K_J_mol_K": -197.3, "parting": ["H–N 1.08 Å, order 0.77", "Si–O 2.36 Å, order 0.25"], "forming": ["H–O 1.54 Å, order 0.19", "Si–N 1.87 Å, order 0.79"], "charge_on_the_first_reactants_atoms_e": 0.36, "structure_Å": "N 0.00 0.00 0.00; H -0.07 0.89 0.48; H 0.45 -0.76 0.61; C -1.27 -0.41 -0.58; C -1.53 -1.77 -0.73; H -0.79 -2.50 -0.38; C -2.72 -2.17 -1.32; H -2.94 -3.23 -1.44; C -3.65 -1.21 -1.76; H -4.58 -1.53 -2.22; C -3.37 0.15 -1.62; H -4.08 0.89 -1.96; C -2.17 0.56 -1.03; H -1.94 1.62 -0.92; O 2.75 0.64 -0.60; Si 3.96 0.16 0.42; H 4.44 -1.19 0.07; H 5.03 1.16 0.21; O 3.52 0.26 1.98; Si 2.80 -0.72 3.09; H 1.37 -0.30 3.19; H 3.48 -0.51 4.39; O 2.92 -2.29 2.69; Si 2.28 -2.89 1.28; H 1.21 -3.86 1.67; H 3.36 -3.63 0.58; O 1.69 -1.66 0.44; Si 1.41 -0.01 -1.23; H 0.89 1.06 -2.12; H 1.42 -1.25 -2.02"}], "lowest_complexes_found": [{"what": "the reactants' complex", "enthalpy_over_the_free_reactants_at_298_K_kJ_mol": {"ωB97M-V": -31.4, "PW6B95-D3(BJ)": -32.9, "PBE0-D3(BJ)": -29.4, "r²SCAN-D4": -28.9, "range": "4.0 kJ/mol, 13% of their mean size", "signs": "agree"}, "entropy_at_298_K_J_mol_K": -182.7, "parting": ["H–N 1.01 Å, order 0.96", "Si–O 1.63 Å, order 1.12"], "forming": ["H–O 3.26 Å, order 0.00", "Si–N 3.32 Å, order 0.03"], "charge_on_the_first_reactants_atoms_e": 0.13}]}], "rates": {"°C": [100, 200, 300, 400], "log10_rate_constant_cm3_per_molecule_and_s": {"ωB97M-V": [-33.3, -29.7, -27.3, -25.6], "PW6B95-D3(BJ)": [-33.8, -30.1, -27.6, -25.8], "PBE0-D3(BJ)": [-32.9, -29.4, -27.0, -25.3], "r²SCAN-D4": [-33.5, -29.8, -27.4, -25.6], "range": [0.9, 0.7, 0.6, 0.5]}, "ωB97M-V_log10_chance_per_collision": [-23.8, -20.2, -17.8, -16.1], "ωB97M-V_limited_at_300_°C_by": "a saddle", "ωB97M-V_tunnelling_factor_at_the_highest_saddle": [1.0, 1.0, 1.0, 1.0]}, "run_times": ["search over shapes, conformers and spins, with the learned potential OrbMol-v2, 2 runs (14 to 16 atoms): 26 to 27 s each on 4 vCPUs (AMD EPYC, Intel Xeon).", "ωB97X-D3(BJ) relaxations and vibrations, and single points in four functionals, in PySCF (14 atoms): 452 s on 4 vCPUs (AMD EPYC).", "ωB97X-D3(BJ) relaxations and vibrations, and single points in four functionals, in PySCF (16 atoms): 630 s on 16 vCPUs (AMD EPYC).", "search over shapes, conformers and spins, with the learned potential OrbMol-v2 (30 atoms): 232 s on 16 vCPUs (AMD EPYC).", "ωB97X-D3(BJ) relaxations and vibrations, and single points in four functionals, in PySCF (30 atoms): 2,950 s on 32 vCPUs (AMD EPYC).", "search for a reaction's path, with the learned potential OrbMol-v2, 2 runs (30 atoms): 1,307 to 1,790 s each on 16 vCPUs (AMD EPYC).", "ωB97X-D3(BJ) saddle search and vibrations, and single points in four functionals, in PySCF (30 atoms): 2,471 s on 32 vCPUs (AMD EPYC).", "ωB97X-D3(BJ) relaxation of a complex, its vibrations, and single points in four functionals, in PySCF (30 atoms): 2,525 s on 32 vCPUs (AMD EPYC)."]}